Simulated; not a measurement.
{"formula": "RbAg2TaTe4", "space_group": "Ama2", "property": "orbital make-up of the electronic states", "method": {"name": "r²SCAN+rVV10, with Löwdin's projections of the states", "program": "our DFT code", "known_error": "In our tests on 61 crystals, our DFT code and VASP agreed within 0.05 eV on a centre and 1 point on a share nine times in ten, but another choice of orbitals often changes a share by 10 to 60% of itself, and typically moves a centre by 0.1 eV, or by 0.3 for an early metal's d and 0.7 for a metal's p."}, "notes": ["Our DFT code projects the states on free atoms' orbitals, made orthogonal by Löwdin's method, and our own script averages over energy, so counts and shares are approximate.", "A shell's centre is the mean energy of the middle 80% of its filled states, over all its element's atoms, and its marks are the means around their 10% and 90% points. Its count includes its share of the bonds, so a formally empty shell has one too.", "Energies are from the valence-band top, and states are counted down to −12 eV, or −17 for Rb 4p, Ta 5d, Te 5s and Te 5p. A shell may have gaps between its marks, so its centre is a mean and needn't be a level. Weight in a distant band can pull a mark far out, and the centre too.", "The shares of the highest filled and the lowest empty state are means over any states that are degenerate with them. Those within 0.3 eV can differ, since a flatter band nearby can outweigh that state.", "The rest of the states lies in shells that aren't named, such as most elements' outer s, or in no orbital, as between the atoms. Most metals' empty p shells aren't projected on, so their neighbours' counts and shares take in part of that weight.", "These states are calculated without spin–orbit coupling, which would split Rb 4p, Ta 5d and Te 5p.", "The remaining notes are on the crystal's structure and ground state.", "r²SCAN+rVV10 puts Cu's and Ag's filled d levels too high, so such a compound's gap is typically 0.6 to 1.1 eV too narrow, and can close."], "values": {"filled_shells": {"Rb 4p": {"electrons_per_atom": 6.0, "centre_eV": -11.63, "lower_mark_eV": -11.8, "upper_mark_eV": -11.4}, "Ag 4d": {"electrons_per_atom": 9.8, "centre_eV": -4.39, "lower_mark_eV": -5.0, "upper_mark_eV": -2.6}, "Ta 5d": {"electrons_per_atom": 4.0, "centre_eV": -2.52, "lower_mark_eV": null, "upper_mark_eV": -1.3}, "Te 5s": {"electrons_per_atom": 1.8, "centre_eV": -11.01, "lower_mark_eV": -11.6, "upper_mark_eV": -7.7}, "Te 5p": {"electrons_per_atom": 4.6, "centre_eV": -2.38, "lower_mark_eV": -4.7, "upper_mark_eV": -0.6}}, "shares_within_0.3_eV_of_the_valence_band_top_percent": {"Te 5p": 82, "Ag 4d": 11, "Ta 5d": 3, "the rest": 3}, "shares_within_0.3_eV_of_the_conduction_band_bottom_percent": {"Ta 5d": 58, "Te 5p": 27, "Ag 4d": 3, "Te 5s": 2, "the rest": 11}, "shares_of_the_highest_filled_state_percent": {"Te 5p": 85, "Ag 4d": 12, "Ta 5d": 2, "the rest": 2}, "shares_of_the_lowest_empty_state_percent": {"Ta 5d": 54, "Te 5p": 26, "Ag 4d": 3, "Te 5s": 2, "the rest": 15}}, "structure": {"cell": {"a": 8.44, "b": 20.82, "c": 6.293}, "sites": [["Rb", "4b", 0.25, 0.1846, 0], ["Ag", "4a", 0, 0, 0.2642], ["Ag", "4b", 0.25, 0.3859, 0.2325], ["Ta", "4b", 0.25, 0.3901, 0.7326], ["Te", "4b", 0.25, 0.2838, 0.5104], ["Te", "4b", 0.25, 0.4945, 0.4809], ["Te", "8c", 0.0103, 0.1165, 0.468]], "relaxed_in": "r²SCAN+rVV10", "starting_structure": "a guess, made by putting other elements into another crystal's structure, and relaxing or resizing it with learned potentials"}, "ground_state": {"method": "r²SCAN+rVV10", "program": "our DFT code", "energy_above_hull_meV_per_atom": 5, "magnetic_order": "none"}, "notes_on_the_results": {"notes": ["Part of Ta 5d lies far down, among the s bands, which pull its lower mark down to −6.7 eV, so that isn't given as a value.", "The highest energy at which Rb 4p holds most of the states is −11.49 eV, with no empty range between that and the next filled states."]}, "run_times": {"this_property": ["Our DFT code, r²SCAN+rVV10 single point with density of states (16 atoms, 48 k-points, 567-point k-mesh for the density of states): 3.0 min on 16 vCPUs (Intel Xeon)."]}}